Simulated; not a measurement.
{"formula": "Zr2Ti3Ir", "space_group": "R-3m", "property": "magnetic ground state among collinear orders", "method": {"name": "r²SCAN", "program": "our DFT code", "known_error": "On metals with no moment on V to Ni or in an f shell in our tests, it told rightly whether a magnet has a net moment or is an antiferromagnet in 4 of 7, gave moments to 7 of 18 that have no magnetic order, and made weak magnets' moments several times too large. Its competing phases and elements may have used any of our builds. Put on one zero, their energies agreed within 0.13 meV per atom in nine of ten, but about one magnetic run in fifty ended in another state."}, "notes": ["The values leave out spin–orbit coupling."], "values": {"magnetic_order": "none", "kind_of_order_is_decided_in_this_method": true, "net_moment_μB_per_formula_unit": 0.0}, "structure": {"cell": {"a": 5.592, "c": 12.179}, "sites": [["Zr", "6c", 0, 0, 0.3755], ["Ti", "9d", 0.5, 0, 0.5], ["Ir", "3a", 0, 0, 0]], "relaxed_in": "r²SCAN", "starting_structure": "a guess, made by putting other elements into another crystal's structure, and relaxing or resizing it with learned potentials"}, "ground_state": {"method": "r²SCAN", "program": "our DFT code", "energy_above_hull_meV_per_atom": 0}, "repeats": [{"of": "relaxation and ground state", "report": ["VASP relaxed Zr₂Ti₃Ir again in r²SCAN, from our DFT code's structure but with its own starting spins, with VASP's own PAW files and energies of the elements. Our DFT code's values are in brackets.", "It has space group R-3m, with a = 5.597 Å (5.592 Å), c = 12.164 Å (12.179 Å).", "Formation energy: −0.478 eV per atom (−0.475).", "Volume: 18.33 Å³ per atom (18.32).", "Gap: 0.00 eV (0.00)."], "run_times": {"this_calculation": ["VASP, r²SCAN single point, 9 runs (6 atoms, light settings): from 78 s (7×7×7 k-mesh) to 7.3 min (7×7×7 k-mesh, spin-polarised) on 4 vCPUs, summing to 42 min.", "VASP, r²SCAN single point, 5 runs (spin-polarised): from 4.5 min (6 atoms, 484 k-points) to 10 min (12 atoms, 200 k-points, light settings) on 16 vCPUs, summing to 35 min.", "The learned potential PET-OMat, finite-difference Hessian to precondition DFT's relaxation, 2 runs (6 atoms): 6 to 8 s each on 4 vCPUs (AMD EPYC).", "VASP, r²SCAN relaxation, 2 runs (6 atoms, 243 k-points, spin-polarised, 2 steps): 3.2 to 3.4 min each on 16 vCPUs (Intel Xeon).", "VASP, r²SCAN single point with band energies (6 atoms, 484 k-points, bands at 116 k-points): 3.2 min on 16 vCPUs (AMD EPYC).", "Together these used 15 vCPU-hours."]}}], "notes_on_the_results": {"notes": ["No lower state came from starting with parallel or opposed spins."]}}